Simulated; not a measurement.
{"formula": "La6NiGe2S14", "space_group": "P3", "property": "effective masses", "method": {"name": "r²SCAN without spin–orbit coupling or phonons, as the bare bands' conductivity masses, averaged over each edge's carriers at 300 K", "program": "The DFT code and BoltzTraP2 26.3.1", "known_error": "We have no test on magnets or on bands as narrow as its electrons' and holes', whose masses depend strongly on the functional, and whose real carriers often hop as small polarons."}, "notes": ["A carrier's mass is the harmonic mean over directions.", "The distance to the next band is the least at one k-point, among the states within 0.1 eV of the edge.", "A density-of-states mass is that of one band with both spins which would hold as many carriers.", "The moments are held in their order, which a real crystal may have lost at 300 K. Another order, even of nearly the same energy, can halve or double a heavy mass.", "The remaining notes are on the crystal's structure and ground state.", "r²SCAN can choose the wrong magnetic order, or give one to a crystal that really has none."], "caution": "Some of these results are doubtful; see the notes after them.", "structure": {"cell": {"a": 10.337, "c": 5.851}, "sites": [["La", "3d", 0.1253, 0.3553, 0], ["La", "3d", 0.3545, 0.2277, 0.5008], ["Ni", "1a", 0, 0, 0.2329], ["Ge", "1b", "1/3", "2/3", 0.5802], ["Ge", "1c", "2/3", "1/3", 0.0862], ["S", "1b", "1/3", "2/3", 0.2082], ["S", "1c", "2/3", "1/3", 0.7137], ["S", "3d", 0.0857, 0.2374, 0.4669], ["S", "3d", 0.1074, 0.5869, 0.7278], ["S", "3d", 0.2378, 0.155, 0.0029], ["S", "3d", 0.5226, 0.1071, 0.2328]], "relaxed_in": "r²SCAN", "starting_structure": "a guess, made by putting other elements into another crystal's structure, and relaxing or resizing it with learned potentials"}, "values": {"electron_mass_mₑ": 8.2, "electron_masses_by_direction_mₑ": {"in the ab plane": 14, "along c": 4.5}, "electron_density_of_states_mass_mₑ": 4.8, "effective_density_of_conduction_states_at_300_K_per_cm3": 2.7e+20, "conduction_bottom_at": "L", "distance_to_the_next_conduction_band_of_its_spin_eV": 0.0, "distance_to_the_conduction_bottom_of_the_other_spin_eV": 0.53, "hole_mass_mₑ": 3.7, "hole_masses_by_direction_mₑ": {"in the ab plane": 3.2, "along c": 5.2}, "hole_density_of_states_mass_mₑ": 3.7, "effective_density_of_valence_states_at_300_K_per_cm3": 1.8e+20, "valence_top_at": "M", "distance_to_the_next_valence_band_of_its_spin_eV": 0.03, "distance_to_the_valence_top_of_the_other_spin_eV": 0.12}, "ground_state": {"method": "r²SCAN", "program": "dft", "energy_above_hull_meV_per_atom": 0, "magnetic_order": "ferromagnetic", "kind_of_order_is_decided_in_this_method": false}, "notes_on_the_results": {"notes": ["HSE06 puts the conduction bottom at M, so the electrons' masses may differ from these.", "HSE06 puts the valence top at Γ, so the holes' masses may differ from these.", "The gap of these bands, 1.67 eV, is well under HSE06's, 2.78, but HSE06 can overstate the gaps of such compounds, so either may be the nearer.", "The remaining notes are on the crystal's structure and ground state.", "The magnetic order is undecided, since the lowest states are too close to rank with confidence.", "The gap depends on the order: in r²SCAN and on the same k-points, another state, with opposed spins and no net moment, has a gap that is 0.11 eV wider.", "Without a U, the gap in r²SCAN of a compound with moments on an open d shell can be several times too narrow."]}, "run_times": {"this_property": ["r²SCAN single point with band energies, 5 runs (23 atoms, 128 k-points, spin-polarised): from 62 s (bands at 22 k-points) to 4.2 min (bands at 320 k-points) on 16 vCPUs (AMD EPYC), summing to 16 min.", "BoltzTraP2, band interpolation and Boltzmann transport (23 atoms, 10 bands, 320 irreducible k-points): 4 s on 4 vCPUs (Intel Xeon).", "Together these used 4.3 vCPU-hours."]}}